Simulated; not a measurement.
{"formula": "GeAsTe3", "space_group": "P-31m", "property": "surface energy and band edges", "of": {"face": "(1 0 -1 2)", "termination": "Te, with GeAs at 0.59 Å beneath it as cut"}, "method": {"name": "r²SCAN+rVV10 on a slab", "program": "dft"}, "notes": ["The cut isn't flat, but goes round some atoms.", "The cut breaks 4.0 As–Te (2.94 Å) and 2.0 Ge–Te (2.59 Å) bonds per nm², for the two new faces together.", "The slab is bare and stoichiometric. A learned potential (PET-OMat) chose its cut and starting positions, from which r²SCAN+rVV10 relaxed it.", "The values leave out spin–orbit coupling."], "caution": "Some of these results are doubtful; see the notes after them.", "values": {"surface_energy_J_per_m2": null, "ionisation_energy_eV": null, "electron_affinity_eV": null}, "structure": {"cell": {"a": 7.033, "c": 7.112}, "sites": [["Ge", "2e", 0, 0, 0.1668], ["As", "2c", "1/3", "2/3", 0], ["Te", "6k", 0.355, 0, 0.2624]], "relaxed_in": "r²SCAN+rVV10", "starting_structure": "a guess, made by putting other elements into another crystal's structure, and relaxing or resizing it with learned potentials", "slab": {"atoms": 40, "thickness_A": 12.3, "surface_cell": {"a": 7.03, "b": 14.11, "gamma": 90.0}}}, "ground_state": {"method": "r²SCAN+rVV10", "program": "dft", "energy_above_hull_meV_per_atom": 15, "magnetic_order": "none"}, "notes_on_the_results": {"notes": ["More than 3.5 Å below the face, neighbouring atoms move 0.5 Å against each other as the slab relaxes, so it may no longer be a piece of this crystal. So its figures are unreliable, and none is given as a value.", "The remaining notes are on the crystal's structure and ground state.", "In r²SCAN+rVV10, a gap as narrow as this crystal's is often half the real one, or less."], "on_the_method": {"known_error": "None applies, since it gives no value."}}, "run_times": {"this_property": ["The learned potential PET-OMat, first guess at the structure, which DFT may not use (10 atoms): 9 s on 4 vCPUs (Intel Xeon).", "The learned potential PET-OMat, screening and relaxations of candidate slabs, 3 runs (at most 128 atoms): from 41 s (1 face) to 2.6 min (13 faces) on 16 vCPUs, summing to 4.6 min.", "r²SCAN+rVV10 relaxation in a fixed cell, 7 runs (cell with vacuum): from 14 s (20 atoms, 16 k-points, 5 steps) to 4.3 min (80 atoms, 8 k-points, 7 steps) on 16 vCPUs (AMD EPYC), summing to 14 min.", "r²SCAN+rVV10 single point, 5 runs: from 13 s (20 atoms, 9 k-points, cell with vacuum) to 41 s (10 atoms, 128 k-points) on 4 vCPUs (AMD EPYC), summing to 2.2 min.", "r²SCAN+rVV10 single point, 8 runs (cell with vacuum): from 12 s (30 atoms, 16 k-points) to 2.1 min (80 atoms, 8 k-points) on 16 vCPUs (AMD EPYC), summing to 6.0 min.", "r²SCAN+rVV10 single point with band energies, 3 runs (cell with vacuum): from 17 s (30 atoms, 16 k-points, bands at 7 k-points) to 4.5 min (80 atoms, 8 k-points, bands at 11 k-points) on 16 vCPUs (AMD EPYC), summing to 7.0 min.", "r²SCAN+rVV10 single point with band energies (10 atoms, 4×4×4 k-mesh, bands at 1 k-point): 10 s on 4 vCPUs (AMD EPYC).", "HSE06 single point with band energies (10 atoms, 4×4×4 k-mesh, bands at 4 k-points): 39 s on 16 vCPUs (AMD EPYC).", "HSE06 single point (20 atoms, 9 k-points, cell with vacuum): 3.0 min on 16 vCPUs (AMD EPYC).", "HSE06 single point, 2 runs (cell with vacuum): 2.2 h (40 atoms, 6 k-points) and 2.4 h (50 atoms, 3 k-points) on 32 vCPUs (AMD EPYC).", "Together these used 156 vCPU-hours.", "These runs were for 4 cuts of its faces together."]}}